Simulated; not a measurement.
{"series": "Vacancies, alone or with a guest, diffusing along the coincidence interface of Al-terminated θ-CuAl2(001) with Ti(0001)", "what_changes": "the moving element", "about": "These values are gathered from the members' own records, and the series may have further members that aren't given here. A pair of members is compared in the methods that have both. The methods disagree on it if two put it in opposite orders, each by more than any stated margin, and it's otherwise too close to tell if one is within that margin. Signs are counted likewise. A percentage is null where the mean size is within the margin. Agreement between methods doesn't show that they're right.", "quantities": [{"quantity": "migration barrier in the easiest direction, in eV", "methods_and_checks": ["r²SCAN forms and saddles in the DFT code, from a learned potential's search, with the other methods as single points on those structures, scaled to their own lattices. They're at 0 K, with one defect in a small periodic cell. Each migration barrier counts from the lowest state in its own cell, so an interface that binds the mover can have a higher one than the crystal and still carry more. A migration barrier leaves out the cost of forming the defect. Antisites weren't sought beside a guest, while one of the host's own defects stands for any small group that was found with that atom less or more. Guests weren't tried inside the liner or cap. This sort missed its lab check, of activation energies along wires' interfaces. Differences between liners or caps were off by 0.39 eV, or 128% of their measured size. Real liners and caps are often amorphous, and ours are crystals."], "members": [{"member": "the Al vacancy", "note": "At the interface its lowest form is Cu on Al and an empty site of Cu, which in r²SCAN is 0.35 eV under the lowest listed one with no antisite. For the Al vacancy, at the interface: the host can rebuild around it into a structure that is 0.22 eV lower in r²SCAN, at the relaxations' settings. That was set aside, so its forms here are only metastable, and a route through rebuilt ones might have a lower top. For the Al vacancy, at the interface: in r²SCAN, the cell without the defect is magnetic, which may be an artefact. For the Al vacancy, at the interface: the final single point at its lowest form is magnetic, which lowers it by 0.10 eV in r²SCAN, and it wasn't relaxed in that state. For the Al vacancy, at the interface: the final single point at its highest point along [010] is magnetic, which lowers it by 0.12 eV in r²SCAN, and it wasn't relaxed in that state.", "r²SCAN": 1.04, "PBEsol": 1.2, "RPBE": 0.96}, {"member": "S in place of Al, with one Al vacancy", "note": "For S in place of Al, with one Al vacancy, at the interface: in this narrow cell it can travel through its periodic image, by a closed row of displaced atoms or by leaving a part of itself behind, which is no lone defect's route. Such forms, and the hops whose proposed paths do so, were set aside. For S in place of Al, with one Al vacancy, at the interface: the host can rebuild around it into a structure that is 2.57 eV lower in r²SCAN, at the relaxations' settings. That was set aside, so its forms here are only metastable, and a route through rebuilt ones might have a lower top. For S in place of Al, with one Al vacancy, at the interface: in r²SCAN, the cell without the defect is magnetic, which may be an artefact. For S in place of Al, with one Al vacancy, at the interface: it probably lies lower just beyond the searched zone, so it may not stay at the interface. For S in place of Al, with one Al vacancy, at the interface: the final single point at its lowest form is magnetic, which lowers it by 0.13 eV in r²SCAN, and it wasn't relaxed in that state. For S in place of Al, with one Al vacancy, at the interface: the final single point at its highest point along [010] is magnetic, which lowers it by 0.17 eV in r²SCAN, and it wasn't relaxed in that state. At the interface a lone Al vacancy's lowest form has antisites in r²SCAN. Those weren't sought systematically beside the guest, so the pair may be only metastable, and its values don't compare with that vacancy's.", "r²SCAN": 1.77, "PBEsol": 1.6, "RPBE": 1.66}, {"member": "S in place of Cu, with one Cu vacancy", "note": "At the interface its lowest form is Al on Cu and an empty site of Cu, which in r²SCAN is 0.06 eV under the lowest listed one with no antisite. In the perfect crystal its lowest form is Al on Cu and an empty site of Cu. For S in place of Cu, with one Cu vacancy, at the interface: the host can rebuild around it into a structure that is 1.70 eV lower in r²SCAN, at the relaxations' settings. That was set aside, so its forms here are only metastable, and a route through rebuilt ones might have a lower top. For S in place of Cu, with one Cu vacancy, at the interface: its lowest form has an atom on another element's site, and might come apart. Such forms weren't sought systematically, so other cells may have one that was missed. The relaxed hops of its routes don't pass that form, so its barriers assume equilibrium between the forms, and leaving it may take more. For S in place of Cu, with one Cu vacancy, at the interface: its route along [010] passes a form with an atom on another element's site, and such routes weren't sought systematically. For S in place of Cu, with one Cu vacancy, at the interface: in r²SCAN, the cell without the defect is magnetic, which may be an artefact. For S in place of Cu, with one Cu vacancy, at the interface: the final single point at its lowest form is magnetic, which lowers it by 0.14 eV in r²SCAN, and it wasn't relaxed in that state. For S in place of Cu, with one Cu vacancy, at the interface: the final single point at its highest point along [010] is magnetic, which lowers it by 0.13 eV in r²SCAN, and it wasn't relaxed in that state. At the interface a lone Cu vacancy's lowest form has antisites in r²SCAN. Those weren't sought systematically beside the guest, so the pair may be only metastable, and its values don't compare with that vacancy's.", "r²SCAN": 1.96, "PBEsol": 1.87, "RPBE": 1.78}, {"member": "Cl in place of Cu, with one Cu vacancy", "note": "At the interface its lowest form is Al on Cu and an empty site of Cu, which in r²SCAN is 0.11 eV under the lowest listed one with no antisite. In the perfect crystal its lowest form is Al on Cu and an empty site of Cu. For Cl in place of Cu, with one Cu vacancy, at the interface: the host can rebuild around it into a structure that is 0.56 eV lower in r²SCAN, at the relaxations' settings. That was set aside, so its forms here are only metastable, and a route through rebuilt ones might have a lower top. For Cl in place of Cu, with one Cu vacancy, at the interface: its lowest form has an atom on another element's site, and might come apart. Such forms weren't sought systematically, so other cells may have one that was missed. In r²SCAN, at the relaxations' settings, it lies 0.05 eV under the lowest relaxed form with none, from which its barriers would be that much lower. The relaxed hops of its routes don't pass that form, so its barriers assume equilibrium between the forms, and leaving it may take more. For Cl in place of Cu, with one Cu vacancy, at the interface: its route along [010] passes a form with an atom on another element's site, and such routes weren't sought systematically. For Cl in place of Cu, with one Cu vacancy, at the interface: in r²SCAN, the cell without the defect is magnetic, which may be an artefact. For Cl in place of Cu, with one Cu vacancy, at the interface: the final single point at its lowest form is magnetic, which lowers it by 0.15 eV in r²SCAN, and it wasn't relaxed in that state. For Cl in place of Cu, with one Cu vacancy, at the interface: the final single point at its highest point along [010] is magnetic, which lowers it by 0.15 eV in r²SCAN, and it wasn't relaxed in that state. For Cl in place of Cu, with one Cu vacancy, at the interface: its highest hop along [010] moves 4 atoms at once, by 7.2 Å in all, in a cell only 8.5 Å wide, so its barrier may depend on that width. At the interface a lone Cu vacancy's lowest form has antisites in r²SCAN. Those weren't sought systematically beside the guest, so the pair may be only metastable, and its values don't compare with that vacancy's.", "r²SCAN": 2.0, "PBEsol": 2.09, "RPBE": 1.8}, {"member": "the Cu vacancy", "note": "At the interface its lowest form is Al on Cu, Cu on Al and an empty site of Cu, which in r²SCAN is 0.22 eV under the lowest listed one with no antisite. For the Cu vacancy, at the interface: the host can rebuild around it into a structure that is 0.42 eV lower in r²SCAN, at the relaxations' settings. That was set aside, so its forms here are only metastable, and a route through rebuilt ones might have a lower top. For the Cu vacancy, at the interface: in r²SCAN, the cell without the defect is magnetic, which may be an artefact. For the Cu vacancy, at the interface: the final single point at its lowest form is magnetic, which lowers it by 0.16 eV in r²SCAN, and it wasn't relaxed in that state. For the Cu vacancy, at the interface: the final single point at its highest point along [010] is magnetic, which lowers it by 0.09 eV in r²SCAN, and it wasn't relaxed in that state.", "r²SCAN": 1.76, "PBEsol": 1.58, "RPBE": 1.4}], "agreement": {"margin": 0.05, "all methods": {"on_each_member's_sign": {"agree": 5, "disagree": 0}, "on_each_pair's_order": {"agree": 8, "disagree": 0, "too_close_to_tell": 2}}, "PBEsol against r²SCAN": {"on_each_member's_sign": {"agree": 5, "disagree": 0}, "on_each_pair's_order": {"agree": 8, "disagree": 0, "too_close_to_tell": 2}, "mean_difference": -0.038, "mean_absolute_difference_as_percent_of_the_mean_size": 8.1, "mean_absolute_difference_in_changes_between_members_as_percent_of_their_mean_size": 44.3}, "RPBE against r²SCAN": {"on_each_member's_sign": {"agree": 5, "disagree": 0}, "on_each_pair's_order": {"agree": 8, "disagree": 0, "too_close_to_tell": 2}, "mean_difference": -0.186, "mean_absolute_difference_as_percent_of_the_mean_size": 10.9, "mean_absolute_difference_in_changes_between_members_as_percent_of_their_mean_size": 30.7}}}, {"quantity": "segregation energy of the lowest state, in eV (negative where it's bound)", "methods_and_checks": ["r²SCAN forms and saddles in the DFT code, from a learned potential's search, with the other methods as single points on those structures, scaled to their own lattices. They're at 0 K, with one defect in a small periodic cell. Each migration barrier counts from the lowest state in its own cell, so an interface that binds the mover can have a higher one than the crystal and still carry more. A migration barrier leaves out the cost of forming the defect. Antisites weren't sought beside a guest, while one of the host's own defects stands for any small group that was found with that atom less or more. Guests weren't tried inside the liner or cap. This sort missed its lab check, of activation energies along wires' interfaces. Differences between liners or caps were off by 0.39 eV, or 128% of their measured size. Real liners and caps are often amorphous, and ours are crystals. "], "members": [{"member": "the Al vacancy", "note": "At the interface its lowest form is Cu on Al and an empty site of Cu, which in r²SCAN is 0.35 eV under the lowest listed one with no antisite. For the Al vacancy, at the interface: the host can rebuild around it into a structure that is 0.22 eV lower in r²SCAN, at the relaxations' settings. That was set aside, so its forms here are only metastable, and a route through rebuilt ones might have a lower top. For the Al vacancy, at the interface: in r²SCAN, the cell without the defect is magnetic, which may be an artefact. For the Al vacancy, at the interface: the final single point at its lowest form is magnetic, which lowers it by 0.10 eV in r²SCAN, and it wasn't relaxed in that state. For the Al vacancy, at the interface: the final single point at its highest point along [010] is magnetic, which lowers it by 0.12 eV in r²SCAN, and it wasn't relaxed in that state.", "r²SCAN": -0.57, "PBEsol": -0.49, "RPBE": -0.52}, {"member": "S in place of Al, with one Al vacancy", "note": "For S in place of Al, with one Al vacancy, at the interface: in this narrow cell it can travel through its periodic image, by a closed row of displaced atoms or by leaving a part of itself behind, which is no lone defect's route. Such forms, and the hops whose proposed paths do so, were set aside. For S in place of Al, with one Al vacancy, at the interface: the host can rebuild around it into a structure that is 2.57 eV lower in r²SCAN, at the relaxations' settings. That was set aside, so its forms here are only metastable, and a route through rebuilt ones might have a lower top. For S in place of Al, with one Al vacancy, at the interface: in r²SCAN, the cell without the defect is magnetic, which may be an artefact. For S in place of Al, with one Al vacancy, at the interface: it probably lies lower just beyond the searched zone, so it may not stay at the interface. For S in place of Al, with one Al vacancy, at the interface: the final single point at its lowest form is magnetic, which lowers it by 0.13 eV in r²SCAN, and it wasn't relaxed in that state. For S in place of Al, with one Al vacancy, at the interface: the final single point at its highest point along [010] is magnetic, which lowers it by 0.17 eV in r²SCAN, and it wasn't relaxed in that state. At the interface a lone Al vacancy's lowest form has antisites in r²SCAN. Those weren't sought systematically beside the guest, so the pair may be only metastable, and its values don't compare with that vacancy's.", "r²SCAN": -1.56, "PBEsol": -1.62, "RPBE": -1.42}, {"member": "S in place of Cu, with one Cu vacancy", "note": "At the interface its lowest form is Al on Cu and an empty site of Cu, which in r²SCAN is 0.06 eV under the lowest listed one with no antisite. In the perfect crystal its lowest form is Al on Cu and an empty site of Cu. For S in place of Cu, with one Cu vacancy, at the interface: the host can rebuild around it into a structure that is 1.70 eV lower in r²SCAN, at the relaxations' settings. That was set aside, so its forms here are only metastable, and a route through rebuilt ones might have a lower top. For S in place of Cu, with one Cu vacancy, at the interface: its lowest form has an atom on another element's site, and might come apart. Such forms weren't sought systematically, so other cells may have one that was missed. The relaxed hops of its routes don't pass that form, so its barriers assume equilibrium between the forms, and leaving it may take more. For S in place of Cu, with one Cu vacancy, at the interface: its route along [010] passes a form with an atom on another element's site, and such routes weren't sought systematically. For S in place of Cu, with one Cu vacancy, at the interface: in r²SCAN, the cell without the defect is magnetic, which may be an artefact. For S in place of Cu, with one Cu vacancy, at the interface: the final single point at its lowest form is magnetic, which lowers it by 0.14 eV in r²SCAN, and it wasn't relaxed in that state. For S in place of Cu, with one Cu vacancy, at the interface: the final single point at its highest point along [010] is magnetic, which lowers it by 0.13 eV in r²SCAN, and it wasn't relaxed in that state. For S in place of Cu, with one Cu vacancy, in the perfect crystal: its lowest form has an atom on another element's site, and might come apart. Such forms weren't sought systematically, so other cells may have one that was missed. In r²SCAN, at the relaxations' settings, it lies 1.17 eV under the lowest relaxed form with none, from which its barriers would be that much lower. For S in place of Cu, with one Cu vacancy, in the perfect crystal: its route in any direction passes a form with an atom on another element's site, and such routes weren't sought systematically. At the interface a lone Cu vacancy's lowest form has antisites in r²SCAN. Those weren't sought systematically beside the guest, so the pair may be only metastable, and its values don't compare with that vacancy's.", "r²SCAN": -2.03, "PBEsol": -2.07, "RPBE": -1.82}, {"member": "Cl in place of Cu, with one Cu vacancy", "note": "At the interface its lowest form is Al on Cu and an empty site of Cu, which in r²SCAN is 0.11 eV under the lowest listed one with no antisite. In the perfect crystal its lowest form is Al on Cu and an empty site of Cu. For Cl in place of Cu, with one Cu vacancy, at the interface: the host can rebuild around it into a structure that is 0.56 eV lower in r²SCAN, at the relaxations' settings. That was set aside, so its forms here are only metastable, and a route through rebuilt ones might have a lower top. For Cl in place of Cu, with one Cu vacancy, at the interface: its lowest form has an atom on another element's site, and might come apart. Such forms weren't sought systematically, so other cells may have one that was missed. In r²SCAN, at the relaxations' settings, it lies 0.05 eV under the lowest relaxed form with none, from which its barriers would be that much lower. The relaxed hops of its routes don't pass that form, so its barriers assume equilibrium between the forms, and leaving it may take more. For Cl in place of Cu, with one Cu vacancy, at the interface: its route along [010] passes a form with an atom on another element's site, and such routes weren't sought systematically. For Cl in place of Cu, with one Cu vacancy, at the interface: in r²SCAN, the cell without the defect is magnetic, which may be an artefact. For Cl in place of Cu, with one Cu vacancy, at the interface: the final single point at its lowest form is magnetic, which lowers it by 0.15 eV in r²SCAN, and it wasn't relaxed in that state. For Cl in place of Cu, with one Cu vacancy, at the interface: the final single point at its highest point along [010] is magnetic, which lowers it by 0.15 eV in r²SCAN, and it wasn't relaxed in that state. For Cl in place of Cu, with one Cu vacancy, at the interface: its highest hop along [010] moves 4 atoms at once, by 7.2 Å in all, in a cell only 8.5 Å wide, so its barrier may depend on that width. For Cl in place of Cu, with one Cu vacancy, in the perfect crystal: its lowest form has an atom on another element's site, and might come apart. Such forms weren't sought systematically, so other cells may have one that was missed. The relaxed hops of its routes don't pass that form, so its barriers assume equilibrium between the forms, and leaving it may take more. For Cl in place of Cu, with one Cu vacancy, in the perfect crystal: its route in any direction passes a form with an atom on another element's site, and such routes weren't sought systematically. At the interface a lone Cu vacancy's lowest form has antisites in r²SCAN. Those weren't sought systematically beside the guest, so the pair may be only metastable, and its values don't compare with that vacancy's.", "r²SCAN": -2.0, "PBEsol": -1.99, "RPBE": -1.72}, {"member": "the Cu vacancy", "note": "At the interface its lowest form is Al on Cu, Cu on Al and an empty site of Cu, which in r²SCAN is 0.22 eV under the lowest listed one with no antisite. For the Cu vacancy, at the interface: the host can rebuild around it into a structure that is 0.42 eV lower in r²SCAN, at the relaxations' settings. That was set aside, so its forms here are only metastable, and a route through rebuilt ones might have a lower top. For the Cu vacancy, at the interface: in r²SCAN, the cell without the defect is magnetic, which may be an artefact. For the Cu vacancy, at the interface: the final single point at its lowest form is magnetic, which lowers it by 0.16 eV in r²SCAN, and it wasn't relaxed in that state. For the Cu vacancy, at the interface: the final single point at its highest point along [010] is magnetic, which lowers it by 0.09 eV in r²SCAN, and it wasn't relaxed in that state.", "r²SCAN": -0.45, "PBEsol": -0.19, "RPBE": -0.31}], "agreement": {"margin": 0.05, "all methods": {"on_each_member's_sign": {"agree": 5, "disagree": 0}, "on_each_pair's_order": {"agree": 9, "disagree": 0, "too_close_to_tell": 1}}, "PBEsol against r²SCAN": {"on_each_member's_sign": {"agree": 5, "disagree": 0}, "on_each_pair's_order": {"agree": 9, "disagree": 0, "too_close_to_tell": 1}, "mean_difference": 0.05, "mean_absolute_difference_as_percent_of_the_mean_size": 6.8, "mean_absolute_difference_in_changes_between_members_as_percent_of_their_mean_size": 16.6}, "RPBE against r²SCAN": {"on_each_member's_sign": {"agree": 5, "disagree": 0}, "on_each_pair's_order": {"agree": 9, "disagree": 0, "too_close_to_tell": 1}, "mean_difference": 0.164, "mean_absolute_difference_as_percent_of_the_mean_size": 12.4, "mean_absolute_difference_in_changes_between_members_as_percent_of_their_mean_size": 11.5}}}, {"quantity": "migration barrier in the easiest direction less the perfect crystal's, in eV", "methods_and_checks": ["r²SCAN forms and saddles in the DFT code, from a learned potential's search, with the other methods as single points on those structures, scaled to their own lattices. They're at 0 K, with one defect in a small periodic cell. Each migration barrier counts from the lowest state in its own cell, so an interface that binds the mover can have a higher one than the crystal and still carry more. A migration barrier leaves out the cost of forming the defect. Antisites weren't sought beside a guest, while one of the host's own defects stands for any small group that was found with that atom less or more. Guests weren't tried inside the liner or cap. This sort missed its lab check, of activation energies along wires' interfaces. Differences between liners or caps were off by 0.39 eV, or 128% of their measured size. Real liners and caps are often amorphous, and ours are crystals."], "members": [{"member": "the Al vacancy", "note": "At the interface its lowest form is Cu on Al and an empty site of Cu, which in r²SCAN is 0.35 eV under the lowest listed one with no antisite. For the Al vacancy, at the interface: the host can rebuild around it into a structure that is 0.22 eV lower in r²SCAN, at the relaxations' settings. That was set aside, so its forms here are only metastable, and a route through rebuilt ones might have a lower top. For the Al vacancy, at the interface: in r²SCAN, the cell without the defect is magnetic, which may be an artefact. For the Al vacancy, at the interface: the final single point at its lowest form is magnetic, which lowers it by 0.10 eV in r²SCAN, and it wasn't relaxed in that state. For the Al vacancy, at the interface: the final single point at its highest point along [010] is magnetic, which lowers it by 0.12 eV in r²SCAN, and it wasn't relaxed in that state.", "r²SCAN": 0.49, "PBEsol": 0.67, "RPBE": 0.45}, {"member": "S in place of Al, with one Al vacancy", "note": "For S in place of Al, with one Al vacancy, at the interface: in this narrow cell it can travel through its periodic image, by a closed row of displaced atoms or by leaving a part of itself behind, which is no lone defect's route. Such forms, and the hops whose proposed paths do so, were set aside. For S in place of Al, with one Al vacancy, at the interface: the host can rebuild around it into a structure that is 2.57 eV lower in r²SCAN, at the relaxations' settings. That was set aside, so its forms here are only metastable, and a route through rebuilt ones might have a lower top. For S in place of Al, with one Al vacancy, at the interface: in r²SCAN, the cell without the defect is magnetic, which may be an artefact. For S in place of Al, with one Al vacancy, at the interface: it probably lies lower just beyond the searched zone, so it may not stay at the interface. For S in place of Al, with one Al vacancy, at the interface: the final single point at its lowest form is magnetic, which lowers it by 0.13 eV in r²SCAN, and it wasn't relaxed in that state. For S in place of Al, with one Al vacancy, at the interface: the final single point at its highest point along [010] is magnetic, which lowers it by 0.17 eV in r²SCAN, and it wasn't relaxed in that state. At the interface a lone Al vacancy's lowest form has antisites in r²SCAN. Those weren't sought systematically beside the guest, so the pair may be only metastable, and its values don't compare with that vacancy's.", "r²SCAN": 0.87, "PBEsol": 0.74, "RPBE": 0.86}, {"member": "S in place of Cu, with one Cu vacancy", "note": "At the interface its lowest form is Al on Cu and an empty site of Cu, which in r²SCAN is 0.06 eV under the lowest listed one with no antisite. In the perfect crystal its lowest form is Al on Cu and an empty site of Cu. For S in place of Cu, with one Cu vacancy, at the interface: the host can rebuild around it into a structure that is 1.70 eV lower in r²SCAN, at the relaxations' settings. That was set aside, so its forms here are only metastable, and a route through rebuilt ones might have a lower top. For S in place of Cu, with one Cu vacancy, at the interface: its lowest form has an atom on another element's site, and might come apart. Such forms weren't sought systematically, so other cells may have one that was missed. The relaxed hops of its routes don't pass that form, so its barriers assume equilibrium between the forms, and leaving it may take more. For S in place of Cu, with one Cu vacancy, at the interface: its route along [010] passes a form with an atom on another element's site, and such routes weren't sought systematically. For S in place of Cu, with one Cu vacancy, at the interface: in r²SCAN, the cell without the defect is magnetic, which may be an artefact. For S in place of Cu, with one Cu vacancy, at the interface: the final single point at its lowest form is magnetic, which lowers it by 0.14 eV in r²SCAN, and it wasn't relaxed in that state. For S in place of Cu, with one Cu vacancy, at the interface: the final single point at its highest point along [010] is magnetic, which lowers it by 0.13 eV in r²SCAN, and it wasn't relaxed in that state. For S in place of Cu, with one Cu vacancy, in the perfect crystal: its lowest form has an atom on another element's site, and might come apart. Such forms weren't sought systematically, so other cells may have one that was missed. In r²SCAN, at the relaxations' settings, it lies 1.17 eV under the lowest relaxed form with none, from which its barriers would be that much lower. For S in place of Cu, with one Cu vacancy, in the perfect crystal: its route in any direction passes a form with an atom on another element's site, and such routes weren't sought systematically. At the interface a lone Cu vacancy's lowest form has antisites in r²SCAN. Those weren't sought systematically beside the guest, so the pair may be only metastable, and its values don't compare with that vacancy's.", "r²SCAN": 0.65, "PBEsol": 0.68, "RPBE": 0.72}, {"member": "Cl in place of Cu, with one Cu vacancy", "note": "At the interface its lowest form is Al on Cu and an empty site of Cu, which in r²SCAN is 0.11 eV under the lowest listed one with no antisite. In the perfect crystal its lowest form is Al on Cu and an empty site of Cu. For Cl in place of Cu, with one Cu vacancy, at the interface: the host can rebuild around it into a structure that is 0.56 eV lower in r²SCAN, at the relaxations' settings. That was set aside, so its forms here are only metastable, and a route through rebuilt ones might have a lower top. For Cl in place of Cu, with one Cu vacancy, at the interface: its lowest form has an atom on another element's site, and might come apart. Such forms weren't sought systematically, so other cells may have one that was missed. In r²SCAN, at the relaxations' settings, it lies 0.05 eV under the lowest relaxed form with none, from which its barriers would be that much lower. The relaxed hops of its routes don't pass that form, so its barriers assume equilibrium between the forms, and leaving it may take more. For Cl in place of Cu, with one Cu vacancy, at the interface: its route along [010] passes a form with an atom on another element's site, and such routes weren't sought systematically. For Cl in place of Cu, with one Cu vacancy, at the interface: in r²SCAN, the cell without the defect is magnetic, which may be an artefact. For Cl in place of Cu, with one Cu vacancy, at the interface: the final single point at its lowest form is magnetic, which lowers it by 0.15 eV in r²SCAN, and it wasn't relaxed in that state. For Cl in place of Cu, with one Cu vacancy, at the interface: the final single point at its highest point along [010] is magnetic, which lowers it by 0.15 eV in r²SCAN, and it wasn't relaxed in that state. For Cl in place of Cu, with one Cu vacancy, at the interface: its highest hop along [010] moves 4 atoms at once, by 7.2 Å in all, in a cell only 8.5 Å wide, so its barrier may depend on that width. For Cl in place of Cu, with one Cu vacancy, in the perfect crystal: its lowest form has an atom on another element's site, and might come apart. Such forms weren't sought systematically, so other cells may have one that was missed. The relaxed hops of its routes don't pass that form, so its barriers assume equilibrium between the forms, and leaving it may take more. For Cl in place of Cu, with one Cu vacancy, in the perfect crystal: its route in any direction passes a form with an atom on another element's site, and such routes weren't sought systematically. At the interface a lone Cu vacancy's lowest form has antisites in r²SCAN. Those weren't sought systematically beside the guest, so the pair may be only metastable, and its values don't compare with that vacancy's.", "r²SCAN": 0.64, "PBEsol": 0.76, "RPBE": 0.63}, {"member": "the Cu vacancy", "note": "At the interface its lowest form is Al on Cu, Cu on Al and an empty site of Cu, which in r²SCAN is 0.22 eV under the lowest listed one with no antisite. For the Cu vacancy, at the interface: the host can rebuild around it into a structure that is 0.42 eV lower in r²SCAN, at the relaxations' settings. That was set aside, so its forms here are only metastable, and a route through rebuilt ones might have a lower top. For the Cu vacancy, at the interface: in r²SCAN, the cell without the defect is magnetic, which may be an artefact. For the Cu vacancy, at the interface: the final single point at its lowest form is magnetic, which lowers it by 0.16 eV in r²SCAN, and it wasn't relaxed in that state. For the Cu vacancy, at the interface: the final single point at its highest point along [010] is magnetic, which lowers it by 0.09 eV in r²SCAN, and it wasn't relaxed in that state.", "r²SCAN": 0.92, "PBEsol": 0.8, "RPBE": 0.74}], "agreement": {"margin": 0.05, "all methods": {"on_each_member's_sign": {"agree": 5, "disagree": 0}, "on_each_pair's_order": {"agree": 4, "disagree": 2, "too_close_to_tell": 4}}, "PBEsol against r²SCAN": {"on_each_member's_sign": {"agree": 5, "disagree": 0}, "on_each_pair's_order": {"agree": 5, "disagree": 0, "too_close_to_tell": 5}, "mean_difference": 0.016, "mean_absolute_difference_as_percent_of_the_mean_size": 16.2, "mean_absolute_difference_in_changes_between_members_as_percent_of_their_mean_size": 78.9}, "RPBE against r²SCAN": {"on_each_member's_sign": {"agree": 5, "disagree": 0}, "on_each_pair's_order": {"agree": 7, "disagree": 0, "too_close_to_tell": 3}, "mean_difference": -0.034, "mean_absolute_difference_as_percent_of_the_mean_size": 8.7, "mean_absolute_difference_in_changes_between_members_as_percent_of_their_mean_size": 48.6}}}, {"quantity": "activation energy of that mover's dilute flux in the easiest direction less the perfect crystal's, in eV (with the segregation energy counted)", "methods_and_checks": ["r²SCAN forms and saddles in the DFT code, from a learned potential's search, with the other methods as single points on those structures, scaled to their own lattices. They're at 0 K, with one defect in a small periodic cell. Each migration barrier counts from the lowest state in its own cell, so an interface that binds the mover can have a higher one than the crystal and still carry more. A migration barrier leaves out the cost of forming the defect. Antisites weren't sought beside a guest, while one of the host's own defects stands for any small group that was found with that atom less or more. Guests weren't tried inside the liner or cap. This sort missed its lab check, of activation energies along wires' interfaces. Differences between liners or caps were off by 0.39 eV, or 128% of their measured size. Real liners and caps are often amorphous, and ours are crystals. "], "members": [{"member": "the Al vacancy", "note": "At the interface its lowest form is Cu on Al and an empty site of Cu, which in r²SCAN is 0.35 eV under the lowest listed one with no antisite. For the Al vacancy, at the interface: the host can rebuild around it into a structure that is 0.22 eV lower in r²SCAN, at the relaxations' settings. That was set aside, so its forms here are only metastable, and a route through rebuilt ones might have a lower top. For the Al vacancy, at the interface: in r²SCAN, the cell without the defect is magnetic, which may be an artefact. For the Al vacancy, at the interface: the final single point at its lowest form is magnetic, which lowers it by 0.10 eV in r²SCAN, and it wasn't relaxed in that state. For the Al vacancy, at the interface: the final single point at its highest point along [010] is magnetic, which lowers it by 0.12 eV in r²SCAN, and it wasn't relaxed in that state.", "r²SCAN": -0.08, "PBEsol": 0.19, "RPBE": -0.07}, {"member": "S in place of Al, with one Al vacancy", "note": "For S in place of Al, with one Al vacancy, at the interface: in this narrow cell it can travel through its periodic image, by a closed row of displaced atoms or by leaving a part of itself behind, which is no lone defect's route. Such forms, and the hops whose proposed paths do so, were set aside. For S in place of Al, with one Al vacancy, at the interface: the host can rebuild around it into a structure that is 2.57 eV lower in r²SCAN, at the relaxations' settings. That was set aside, so its forms here are only metastable, and a route through rebuilt ones might have a lower top. For S in place of Al, with one Al vacancy, at the interface: in r²SCAN, the cell without the defect is magnetic, which may be an artefact. For S in place of Al, with one Al vacancy, at the interface: it probably lies lower just beyond the searched zone, so it may not stay at the interface. For S in place of Al, with one Al vacancy, at the interface: the final single point at its lowest form is magnetic, which lowers it by 0.13 eV in r²SCAN, and it wasn't relaxed in that state. For S in place of Al, with one Al vacancy, at the interface: the final single point at its highest point along [010] is magnetic, which lowers it by 0.17 eV in r²SCAN, and it wasn't relaxed in that state. At the interface a lone Al vacancy's lowest form has antisites in r²SCAN. Those weren't sought systematically beside the guest, so the pair may be only metastable, and its values don't compare with that vacancy's.", "r²SCAN": -0.69, "PBEsol": -0.88, "RPBE": -0.56}, {"member": "S in place of Cu, with one Cu vacancy", "note": "At the interface its lowest form is Al on Cu and an empty site of Cu, which in r²SCAN is 0.06 eV under the lowest listed one with no antisite. In the perfect crystal its lowest form is Al on Cu and an empty site of Cu. For S in place of Cu, with one Cu vacancy, at the interface: the host can rebuild around it into a structure that is 1.70 eV lower in r²SCAN, at the relaxations' settings. That was set aside, so its forms here are only metastable, and a route through rebuilt ones might have a lower top. For S in place of Cu, with one Cu vacancy, at the interface: its lowest form has an atom on another element's site, and might come apart. Such forms weren't sought systematically, so other cells may have one that was missed. The relaxed hops of its routes don't pass that form, so its barriers assume equilibrium between the forms, and leaving it may take more. For S in place of Cu, with one Cu vacancy, at the interface: its route along [010] passes a form with an atom on another element's site, and such routes weren't sought systematically. For S in place of Cu, with one Cu vacancy, at the interface: in r²SCAN, the cell without the defect is magnetic, which may be an artefact. For S in place of Cu, with one Cu vacancy, at the interface: the final single point at its lowest form is magnetic, which lowers it by 0.14 eV in r²SCAN, and it wasn't relaxed in that state. For S in place of Cu, with one Cu vacancy, at the interface: the final single point at its highest point along [010] is magnetic, which lowers it by 0.13 eV in r²SCAN, and it wasn't relaxed in that state. For S in place of Cu, with one Cu vacancy, in the perfect crystal: its lowest form has an atom on another element's site, and might come apart. Such forms weren't sought systematically, so other cells may have one that was missed. In r²SCAN, at the relaxations' settings, it lies 1.17 eV under the lowest relaxed form with none, from which its barriers would be that much lower. For S in place of Cu, with one Cu vacancy, in the perfect crystal: its route in any direction passes a form with an atom on another element's site, and such routes weren't sought systematically. At the interface a lone Cu vacancy's lowest form has antisites in r²SCAN. Those weren't sought systematically beside the guest, so the pair may be only metastable, and its values don't compare with that vacancy's.", "r²SCAN": -1.38, "PBEsol": -1.39, "RPBE": -1.1}, {"member": "Cl in place of Cu, with one Cu vacancy", "note": "At the interface its lowest form is Al on Cu and an empty site of Cu, which in r²SCAN is 0.11 eV under the lowest listed one with no antisite. In the perfect crystal its lowest form is Al on Cu and an empty site of Cu. For Cl in place of Cu, with one Cu vacancy, at the interface: the host can rebuild around it into a structure that is 0.56 eV lower in r²SCAN, at the relaxations' settings. That was set aside, so its forms here are only metastable, and a route through rebuilt ones might have a lower top. For Cl in place of Cu, with one Cu vacancy, at the interface: its lowest form has an atom on another element's site, and might come apart. Such forms weren't sought systematically, so other cells may have one that was missed. In r²SCAN, at the relaxations' settings, it lies 0.05 eV under the lowest relaxed form with none, from which its barriers would be that much lower. The relaxed hops of its routes don't pass that form, so its barriers assume equilibrium between the forms, and leaving it may take more. For Cl in place of Cu, with one Cu vacancy, at the interface: its route along [010] passes a form with an atom on another element's site, and such routes weren't sought systematically. For Cl in place of Cu, with one Cu vacancy, at the interface: in r²SCAN, the cell without the defect is magnetic, which may be an artefact. For Cl in place of Cu, with one Cu vacancy, at the interface: the final single point at its lowest form is magnetic, which lowers it by 0.15 eV in r²SCAN, and it wasn't relaxed in that state. For Cl in place of Cu, with one Cu vacancy, at the interface: the final single point at its highest point along [010] is magnetic, which lowers it by 0.15 eV in r²SCAN, and it wasn't relaxed in that state. For Cl in place of Cu, with one Cu vacancy, at the interface: its highest hop along [010] moves 4 atoms at once, by 7.2 Å in all, in a cell only 8.5 Å wide, so its barrier may depend on that width. For Cl in place of Cu, with one Cu vacancy, in the perfect crystal: its lowest form has an atom on another element's site, and might come apart. Such forms weren't sought systematically, so other cells may have one that was missed. The relaxed hops of its routes don't pass that form, so its barriers assume equilibrium between the forms, and leaving it may take more. For Cl in place of Cu, with one Cu vacancy, in the perfect crystal: its route in any direction passes a form with an atom on another element's site, and such routes weren't sought systematically. At the interface a lone Cu vacancy's lowest form has antisites in r²SCAN. Those weren't sought systematically beside the guest, so the pair may be only metastable, and its values don't compare with that vacancy's.", "r²SCAN": -1.37, "PBEsol": -1.23, "RPBE": -1.09}, {"member": "the Cu vacancy", "note": "At the interface its lowest form is Al on Cu, Cu on Al and an empty site of Cu, which in r²SCAN is 0.22 eV under the lowest listed one with no antisite. For the Cu vacancy, at the interface: the host can rebuild around it into a structure that is 0.42 eV lower in r²SCAN, at the relaxations' settings. That was set aside, so its forms here are only metastable, and a route through rebuilt ones might have a lower top. For the Cu vacancy, at the interface: in r²SCAN, the cell without the defect is magnetic, which may be an artefact. For the Cu vacancy, at the interface: the final single point at its lowest form is magnetic, which lowers it by 0.16 eV in r²SCAN, and it wasn't relaxed in that state. For the Cu vacancy, at the interface: the final single point at its highest point along [010] is magnetic, which lowers it by 0.09 eV in r²SCAN, and it wasn't relaxed in that state.", "r²SCAN": 0.47, "PBEsol": 0.61, "RPBE": 0.43}], "agreement": {"margin": 0.05, "all methods": {"on_each_member's_sign": {"agree": 4, "disagree": 1}, "on_each_pair's_order": {"agree": 9, "disagree": 0, "too_close_to_tell": 1}}, "PBEsol against r²SCAN": {"on_each_member's_sign": {"agree": 4, "disagree": 1}, "on_each_pair's_order": {"agree": 9, "disagree": 0, "too_close_to_tell": 1}, "mean_difference": 0.07, "mean_absolute_difference_as_percent_of_the_mean_size": 18.8, "mean_absolute_difference_in_changes_between_members_as_percent_of_their_mean_size": 21.4}, "RPBE against r²SCAN": {"on_each_member's_sign": {"agree": 5, "disagree": 0}, "on_each_pair's_order": {"agree": 9, "disagree": 0, "too_close_to_tell": 1}, "mean_difference": 0.132, "mean_absolute_difference_as_percent_of_the_mean_size": 18.5, "mean_absolute_difference_in_changes_between_members_as_percent_of_their_mean_size": 18.2}}}]}